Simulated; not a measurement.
{"formula": "Rh2SiBi", "space_group": "Pmc2_1", "property": "Bader charges", "method": {"name": "r²SCAN, with Bader's analysis of the density", "program": "our DFT code", "known_error": "In our tests on over 100 crystals, our DFT code's and VASP's mean charges of an element differed by 0.01 e in the median, and by about 0.3 e at most, in perchlorates, where our DFT code's match a calculation with all the electrons."}, "notes": ["A Bader charge is not an oxidation state: in a salt it's usually smaller, and in an alloy it also counts how the atoms share the space.", "Our own script averages the atoms' charges, and gives any maximum of the density on a bond between two like atoms of a non-metal or metalloid to those atoms.", "Electrons between the atoms, as in an electride, count as an atom's unless the density has a maximum there.", "The values leave out spin–orbit coupling."], "structure": {"cell": {"a": 3.69, "b": 6.703, "c": 5.698}, "sites": [["Rh", "2a", 0, 0.11, -0.0463], ["Rh", "2b", 0.5, 0.473, 0], ["Si", "2a", 0, 0.3811, 0.7133], ["Bi", "2b", 0.5, 0.1555, 0.3084]], "relaxed_in": "r²SCAN", "starting_structure": "a guess, made by putting other elements into a known structure and scaling its cell"}, "values": {"mean_charges_e": {"Rh": -0.68, "Si": 0.87, "Bi": 0.49}, "mean_basin_volumes_Å3": {"Rh": 18.4, "Si": 12.7, "Bi": 21.1}}, "ground_state": {"method": "r²SCAN", "program": "our DFT code", "energy_above_hull_meV_per_atom": 219, "magnetic_order": "none"}, "run_times": {"this_property": ["Our DFT code, r²SCAN single point with Bader charges (8 atoms, 616 k-points): 50 s on 4 vCPUs (AMD EPYC)."]}}